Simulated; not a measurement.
{"formula": "Fr2TlScF6", "space_group": "Fm-3m", "property": "elastic stiffness", "method": {"name": "r²SCAN, from the stresses under strains of about 1% with the atoms relaxed, at 0 K", "program": "dft", "known_error": "In our tests of r²SCAN on semiconductors and insulators without moments, the bulk modulus was typically 6% from the measured one (167 crystals), and the shear modulus 4%, mostly too high (57)."}, "notes": ["The constants are the independent ones, in Voigt's notation.", "The first three moduli are a polycrystal's, as Hill's means of Reuss's and Voigt's bounds, and they give the sound speeds and the Debye temperature. The hydrostatic bulk modulus is a single crystal's, in the limit of zero pressure. The minimum conductivity is Cahill's estimate of what vibrations alone would carry in the same solid fully disordered, at high temperature, and isn't the crystal's.", "An elastically stable crystal can still have unstable vibrations.", "The values leave out spin–orbit coupling.", "The remaining notes are on the crystal's structure and ground state.", "Nearly all the compounds of Fr from which the hull is built are copies of like elements' compounds, so a missing competing phase is likelier than usual.", "The gap of a halide in r²SCAN is typically 25 to 35% too narrow, by our tests.", "With spin–orbit coupling a gap in r²SCAN is usually too narrow, so it needn't be nearer the real one than the gap without."], "structure": {"cell": {"a": 9.441}, "sites": [["Fr", "8c", 0.25, 0.25, 0.25], ["Tl", "4a", 0, 0, 0], ["Sc", "4b", 0.5, 0.5, 0.5], ["F", "24e", 0.2858, 0, 0]], "relaxed_in": "r²SCAN", "starting_structure": "a guess, made by putting other elements into another crystal's structure, with its cell estimated from like compounds, by learned potentials and a fit to DFT's volumes"}, "values": {"bulk_modulus_GPa": 38.0, "shear_modulus_GPa": 14.9, "young_modulus_GPa": 39.6, "poisson_ratio": 0.33, "elastically_stable": true, "elastic_constants_GPa": {"C11": 69.1, "C12": 22.5, "C44": 11.0}, "density_g_per_cm3": 6.39, "hydrostatic_bulk_modulus_GPa": 38.0, "bulk_modulus_bounds_GPa": [38.0, 38.0], "shear_modulus_bounds_GPa": [14.0, 15.9], "universal_anisotropy_index": 0.7, "bulk_over_shear_modulus": 2.54, "young_moduli_along_x_y_z_GPa": [58.0, 58.0, 58.0], "linear_compressibilities_along_x_y_z_per_TPa": [8.76, 8.76, 8.76], "longitudinal_sound_speed_km_per_s": 3.01, "transverse_sound_speed_km_per_s": 1.53, "mean_sound_speed_km_per_s": 1.71, "debye_temperature_K": 185, "minimum_lattice_thermal_conductivity_W_per_m_K": 0.44}, "ground_state": {"method": "r²SCAN", "program": "dft", "energy_above_hull_meV_per_atom": 0, "magnetic_order": "none"}, "run_times": {"this_property": ["r²SCAN relaxation in a fixed cell for the elastic constants, 2 runs (10 atoms, 5×5×5 k-mesh, 5 steps): 22 to 38 s each on 16 vCPUs (Intel Xeon)."]}}